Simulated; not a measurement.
{"what": "One Ar atom of 25 eV hits Mo(110), with half a layer of O in threefold hollows (2×1), along the normal, as an ion from a plasma would", "aimed_at": "point 2 of an evenly scattered sequence", "series": "Other records change one of the energy, the projectile, the angle, the aim and the surface.", "method": "Born–Oppenheimer dynamics on r²SCAN forces from plane-wave PAW DFT in VASP, at a cutoff of 400 eV, with the PAW files Mo_sv_GW, O_GW_new and Ar_GW, the Γ point, Gaussian smearing of 0.2 eV and no dipole correction. Our script moved the atoms by velocity Verlet, with a varying time step. The slab was relaxed in r²SCAN, to forces of 0.03 eV/Å, and starts at rest, with no thermal or zero-point motion. The Ar arrives as a neutral atom with 25 eV far from the surface, and stands for an ion that has been neutralised on its way in. The atoms at the slab's back are on weak springs, with friction and a mass of at least 16 daltons, so that they take up the shock as a deep solid would. Atoms over 5.4 Å to the side of the first contact have a weaker friction, which takes up what would have spread sideways, unless the projectile has touched them or they're off their sites. Spin-polarised states are tried as atoms come loose, but only for H and for those with two or more unpaired electrons when free, and not always for fast ones, which can be taken out from 1 Å beyond a bond's length. If a trial's state is lower, and the atom or group that gains the moment is loose, that gets the difference back as motion, having been pulled back by too high a state. Otherwise the difference is lost. Whatever comes clear of the slab is taken out of the cell, and its energy is corrected for the rest of its way by calculating it and the slab apart. The run ends 60 fs after the last atom had 1 eV or was on its way out, or at a limit of time or steps. It goes on for up to 510 fs after the hardest collision while a halogen, or a projectile heavier than He, is driven in and most of the energy is potential, since it may then rebound. If a bond has changed, an atom other than H is over 2 Å from its place, or the slab has gained or lost an atom, it's then relaxed with its back held, which is a sudden quench.", "surface": "The slab was cut from the bulk crystal, with 4 atomic layers. The lowest 2 are held at the bulk's places. The pattern of O is borrowed from W(110). For this impact it was repeated sideways, to 1.62 times the area and thickened by 2.2 Å of its crystal. The cell is Mo₁₃₀O₁₃, over 182 Å², and 10.0 Å thick. Here only 26 atoms count as its back, and the rest are free.", "known_errors": "This is one trajectory, and no yield or mean. The first collision changes smoothly with the aim and the energy, but what leaves and what damage stays can change wholly with a shift of a few tenths of an Å, as a real surface's vibrations would bring. The surface is undamaged, where one under a plasma is soon disordered. The electrons stay in their ground state, so an ion's neutralisation energy and any heating of the electrons are left out. Along the part of its path that lies no more than 1 Å outside the slab, Lindhard and Scharff's formula puts the projectile's loss to them at 0.6 eV (2% of its energy), which is only a rough guide for so slow an atom. The usual cells' sizes and frictions were tested with the learned potential NEP89 and a ZBL repulsion, on 780 impacts of Ar at 25 to 75 eV on 13 surfaces, against cells of about 800 to 1,500 atoms, which for the amorphous ones were wider but no deeper. The projectile's fate was the same in 97%, and the energy that it kept differed by a mean 0.4% of the impact's. Where either cell lost an atom off its top, both lost as many in about 70%. The counts of broken bonds differed by 28% of their mean. This sort of impact hasn't been checked against measurements.", "depths": "Depths count down from the host's top, which is the highest atom of its own elements in the slab at rest, outside any loose molecule, and are negative above that. Bonds are judged by distance.", "first_atoms_near_the_line_of_flight_in_r²SCAN": [{"atom": "O", "depth_Å": -1.12, "off_the_line_by_Å": 0.72, "bonded_to": "3 Mo", "its_shortest_bond_Å": 2.03, "Bader_charge_e": -1.08}, {"atom": "Mo", "depth_Å": 0.08, "off_the_line_by_Å": 0.97, "bonded_to": "10 Mo and 1 O", "its_shortest_bond_Å": 2.03, "Bader_charge_e": 0.36}, {"atom": "Mo", "depth_Å": 2.22, "off_the_line_by_Å": 0.63, "bonded_to": "14 Mo", "its_shortest_bond_Å": 2.66, "Bader_charge_e": 0.06}, {"atom": "Mo", "depth_Å": 4.49, "off_the_line_by_Å": 0.96, "bonded_to": "14 Mo", "its_shortest_bond_Å": 2.71, "Bader_charge_e": 0.01}], "outcome_in_r²SCAN": "The Ar is reflected, and keeps 4.54 eV (18.2% of its energy). Nothing else leaves within 314 fs. No bond is left broken or new.", "the_trajectory_in_r²SCAN": {"fs": 314, "steps": 122, "the_projectile's_greatest_depth_Å": -1.48, "its_closest_approaches_Å": {"Mo": 1.8, "O": 1.63}, "what_came_clear": [{"what": "Ar", "through": "the top", "clear_after_fs": 113, "kinetic_energy_far_away_eV": 4.54, "degrees_from_the_normal": 31, "turned_by_degrees": 149, "cost_of_the_rest_of_its_way_when_taken_out_eV": 0.02}], "greatest_kinetic_energy_of_one_of_the_slab's_atoms_eV": {"Mo": {"in_the_trajectory": 5.01, "from_a_head-on_collision_of_two_free_atoms": 20.75}, "O": {"in_the_trajectory": 5.4, "from_a_head-on_collision_of_two_free_atoms": 20.42}}, "where_the_energy_is_at_the_end_eV": {"the_motion_of_all_that_left": 4.54, "the_motion_of_all_that_stayed": 5.98, "potential_energy": 6.92, "taken_up_by_friction": 7.52, "lost_by_the_total's_error": 0.04}, "some_steps": {"columns": ["fs", "the projectile's depth, Å", "its kinetic energy, eV", "its nearest atom, Å", "the slab's kinetic energy, eV", "the potential energy, eV"], "rows": [[1.2, -4.34, 25.01, "O 3.30", 0.0, -0.02], [7.1, -3.69, 24.84, "O 2.67", 0.0, 0.13], [13.1, -3.04, 23.32, "O 2.07", 0.06, 1.59], [19.5, -2.4, 16.58, "O 1.66", 1.76, 6.64], [29.1, -1.73, 7.02, "O 1.93", 5.19, 12.74], [36.9, -1.48, 1.66, "Mo 1.80", 9.19, 14.12], [46.3, -1.61, 2.99, "Mo 2.16", 15.49, 6.37], [60.9, -2.12, 4.26, "O 2.95", 8.7, 11.98], [74.8, -2.66, 4.53, "O 3.26", 8.02, 12.35], [88.6, -3.22, 4.58, "O 3.70", 7.77, 12.46], [102.4, -3.77, 4.58, "O 3.82", 6.58, 13.48], [143.5, null, null, null, 7.58, 11.39], [311.5, null, null, null, 5.99, 6.99]]}}, "the_hardest_collision": {"about": "The step with the greatest force on the projectile, before anything had left. Its potential energy counts from the slab at rest and the projectile far away, and is a single point in each method on r²SCAN's structures. ", "fs": 36.9, "depth_Å": -1.48, "nearest_atom": "Mo", "distance_Å": 1.8, "r²SCAN_force_eV_per_Å": 25.8, "the_projectile's_kinetic_energy_eV": 1.66, "potential_energy_eV": {"r²SCAN": 14.12, "r²SCAN+rVV10": 13.89, "PBEsol": 13.13, "RPBE": 14.93}, "the_methods'_spread": "1.80 eV, which is 7% of the impact's energy"}, "starting_structure": {"about": "36 atoms at and beneath the first contact, relaxed in r²SCAN. All places are in Cartesian Å, with x and y from the aim, and z from the host's top. The line of flight crosses x = y = 0 at z = 3.11.", "cell": [[-9.076, 10.268, 0.0], [-6.353, -12.835, 0.0], [0.0, 0.0, 24.0]], "atoms": ["O 0.69 0.19 1.12", "O -0.22 2.75 1.12", "O 1.60 -2.38 1.12", "O -3.84 -2.38 1.12", "O -4.76 0.18 1.12", "O -1.12 5.32 1.12", "Mo 1.22 1.81 0.00", "Mo 2.13 -0.76 0.00", "Mo -3.31 -0.76 0.00", "Mo -2.41 -3.33 0.00", "Mo 0.32 4.37 0.00", "Mo 3.04 -3.33 0.00", "Mo -4.22 1.81 0.00", "Mo -0.72 -0.65 -0.08", "Mo -1.63 1.91 -0.08", "Mo 0.18 -3.22 -0.08", "Mo 3.81 1.91 -0.08", "Mo 4.72 -0.66 -0.08", "Mo -2.54 4.48 -0.08", "Mo 2.91 4.48 -0.08", "Mo 0.28 0.56 -2.22", "Mo 1.19 -2.00 -2.22", "Mo -0.63 3.13 -2.22", "Mo -4.26 -2.00 -2.22", "Mo 2.10 -4.57 -2.22", "Mo -2.45 0.58 -2.27", "Mo -1.55 -1.99 -2.27", "Mo 2.99 0.58 -2.27", "Mo 2.08 3.14 -2.27", "Mo 3.90 -1.99 -2.27", "Mo -0.64 -4.56 -2.27", "Mo -3.36 3.14 -2.27", "Mo -0.61 -0.74 -4.49", "Mo -1.52 1.83 -4.49", "Mo 1.19 1.85 -4.49", "Mo 2.10 -0.72 -4.49"]}, "run_times": ["r²SCAN relaxation in VASP (143 atoms): 10,318 s on 32 vCPUs (AMD EPYC).", "single points of a free atom or molecule in VASP, in several spin states (r²SCAN) (1 atoms): 32 s on 16 vCPUs (AMD EPYC).", "a leg of a r²SCAN trajectory in VASP, 3 runs (144 atoms): 6,481 to 13,037 s each on 32 vCPUs (AMD EPYC, Intel Xeon).", "single points in VASP (r²SCAN, r²SCAN+rVV10, PBEsol, RPBE), 2 runs (143 to 144 atoms): 1,731 to 2,654 s each on 32 vCPUs (Intel Xeon).", "single points of a free atom or molecule in VASP, in several spin states (r²SCAN, r²SCAN+rVV10, PBEsol, RPBE) (1 atoms): 54 s on 16 vCPUs (AMD EPYC).", "r²SCAN single point in VASP, with Bader's charges by critic2 (143 atoms): 1,373 s on 32 vCPUs (Intel Xeon)."]}